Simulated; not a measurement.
{"series": "Adsorption of N2H4 on β-Si₃N₄(0001)", "what_changes": "how the surface is ended", "about": "These values are gathered from the members' own records, and the series may have further members that aren't given here. A pair of members is compared in the methods that have both. The methods disagree on it if two put it in opposite orders, each by more than any stated margin, and it's otherwise too close to tell if one is within that margin. Signs are counted likewise. A percentage is null where the mean size is within the margin. Agreement between methods doesn't show that they're right.", "quantities": [{"quantity": "adsorption energy, in eV", "methods_and_checks": ["Plane-wave PAW DFT, with one adsorbate in a periodic slab's cell. A learned potential proposed the poses, r²SCAN+rVV10 relaxed the best, and the other functionals took its lowest structure, which they relaxed again on metals and left as it was elsewhere, so another form may be lower in them. Each value is for the lowest structure found in which the adsorbate stays whole, counted from the clean slab and the free adsorbate, and is negative for binding. A member that reacted in every start, or in effect in its lowest structure, is missing. Reactions weren't searched for and no barrier was calculated, so a member with no remark on a lower product may be only metastable too. Members can also differ in their cell, as each one's coverage shows, and unlike surfaces in their slab's thickness and in how fully they're ended."], "members": [{"member": "bare β-Si₃N₄(0001)", "note": "0.7 per nm²; N bonded to the surface's Si at 1.84 Å, hydrogen-bonded; counted from a metastable form of the clean slab; its class is unchecked against measurements", "r²SCAN+rVV10": -3.06, "rev-vdW-DF2": -2.84, "RPBE-D3": -2.69, "HSE06-D3": -3.09, "ωB97M-V": -3.01}, {"member": "β-Si₃N₄(0001) with 6.0 F and 6.0 NH per nm²", "note": "0.7 per nm²; hydrogen-bonded; its class is unchecked against measurements", "r²SCAN+rVV10": -0.57, "rev-vdW-DF2": -0.5, "RPBE-D3": -0.44, "HSE06-D3": -0.54, "ωB97M-V": -0.52}, {"member": "β-Si₃N₄(0001) with 6.0 NH₂ and 6.0 NH per nm²", "note": "0.7 per nm²; hydrogen-bonded; its class is unchecked against measurements", "r²SCAN+rVV10": -0.44, "rev-vdW-DF2": -0.36, "RPBE-D3": -0.42, "HSE06-D3": -0.41, "ωB97M-V": -0.41}, {"member": "β-Si₃N₄(0001) with 6.0 OH and 6.0 NH per nm²", "note": "0.7 per nm²; hydrogen-bonded; counted from a metastable form of the clean slab; its class is unchecked against measurements", "r²SCAN+rVV10": -0.9, "rev-vdW-DF2": -0.86, "RPBE-D3": -0.77, "HSE06-D3": -0.87, "ωB97M-V": -0.81}], "agreement": {"margin": 0.05, "all methods": {"on_each_member's_sign": {"agree": 4, "disagree": 0}, "on_each_pair's_order": {"agree": 5, "disagree": 0, "too_close_to_tell": 1}}, "rev-vdW-DF2 against r²SCAN+rVV10": {"on_each_member's_sign": {"agree": 4, "disagree": 0}, "on_each_pair's_order": {"agree": 6, "disagree": 0}, "mean_difference": 0.103, "mean_absolute_difference_as_percent_of_the_mean_size": 8.2, "mean_absolute_difference_in_changes_between_members_as_percent_of_their_mean_size": 6.7}, "RPBE-D3 against r²SCAN+rVV10": {"on_each_member's_sign": {"agree": 4, "disagree": 0}, "on_each_pair's_order": {"agree": 5, "disagree": 0, "too_close_to_tell": 1}, "mean_difference": 0.163, "mean_absolute_difference_as_percent_of_the_mean_size": 13.1, "mean_absolute_difference_in_changes_between_members_as_percent_of_their_mean_size": 12.8}, "HSE06-D3 against r²SCAN+rVV10": {"on_each_member's_sign": {"agree": 4, "disagree": 0}, "on_each_pair's_order": {"agree": 6, "disagree": 0}, "mean_difference": 0.015, "mean_absolute_difference_as_percent_of_the_mean_size": 2.4, "mean_absolute_difference_in_changes_between_members_as_percent_of_their_mean_size": 2.2}, "ωB97M-V against r²SCAN+rVV10": {"on_each_member's_sign": {"agree": 4, "disagree": 0}, "on_each_pair's_order": {"agree": 6, "disagree": 0}, "mean_difference": 0.055, "mean_absolute_difference_as_percent_of_the_mean_size": 4.4, "mean_absolute_difference_in_changes_between_members_as_percent_of_their_mean_size": 2.2}}}]}